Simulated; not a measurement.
{"series": "The (111) films of Al3Sc (L12), with H on the upper face", "what_changes": "the thickness", "about": "These values are gathered from the members' own records, and the series may have further members that aren't given here. A pair of members is compared in the methods that have both. The methods disagree on it if two put it in opposite orders, each by more than any stated margin, and it's otherwise too close to tell if one is within that margin. Signs are counted likewise. A percentage is null where the mean size is within the margin. Agreement between methods doesn't show that they're right.", "quantities": [{"quantity": "the ballistic conductance per area along [10-1], in 1/(fΩ m²)", "methods_and_checks": [{"for": ["0.71 nm, of Al9Sc3H"], "about": "Plane-wave DFT in VASP, for perfect, free-standing cuts through the crystal, relaxed in r²SCAN, and scaled to each other method's lattice. The cover has one atom in each repeat of the bare film, or 3.5 per nm². It's perfectly ordered, so it changes the bands but scatters nothing. Its atoms lie 5.8 Å apart, in rows that are 5.0 Å apart and run at 0° to [10-1] and 90° to [1-21]. Sizes are nominal. The ballistic conductance counts the open channels at 300 K, and isn't a resistivity. It hasn't been checked against measurements."}, {"for": ["1.18 nm, of Al15Sc5H", "1.89 nm, of Al24Sc8H", "3.07 nm, of Al39Sc13H"], "about": "Plane-wave DFT in VASP, for perfect, free-standing cuts through the crystal, relaxed in r²SCAN, and scaled to each other method's lattice. The cover has one atom in each repeat of the bare film, or 3.5 per nm². It's perfectly ordered, so it changes the bands but scatters nothing. Its atoms lie 5.8 Å apart, in rows that are 5.0 Å apart and run at 60° to [10-1] and 30° to [1-21]. Sizes are nominal. The ballistic conductance counts the open channels at 300 K, and isn't a resistivity. It hasn't been checked against measurements."}], "members": [{"member": "0.71 nm, of Al9Sc3H", "note": "Of the bare film. In r²SCAN, PBEsol and RPBE the conductance changes by over half within 0.1 eV of the chemical potential, so a small error in the levels would move it much.", "r²SCAN": 0.351, "PBEsol": 0.347, "RPBE": 0.353}, {"member": "1.18 nm, of Al15Sc5H", "r²SCAN": 0.327, "PBEsol": 0.333, "RPBE": 0.324}, {"member": "1.89 nm, of Al24Sc8H", "r²SCAN": 0.325, "PBEsol": 0.333, "RPBE": 0.327}, {"member": "3.07 nm, of Al39Sc13H", "r²SCAN": 0.372, "PBEsol": 0.376, "RPBE": 0.366}], "agreement": {"margin": 0.02, "all methods": {"on_each_member's_sign": {"agree": 4, "disagree": 0}, "on_each_pair's_order": {"agree": 2, "disagree": 0, "too_close_to_tell": 4}}, "PBEsol against r²SCAN": {"on_each_member's_sign": {"agree": 4, "disagree": 0}, "on_each_pair's_order": {"agree": 3, "disagree": 0, "too_close_to_tell": 3}, "mean_difference": 0.0035, "mean_absolute_difference_as_percent_of_the_mean_size": 1.6, "mean_absolute_difference_in_changes_between_members_as_percent_of_their_mean_size": 23.0}, "RPBE against r²SCAN": {"on_each_member's_sign": {"agree": 4, "disagree": 0}, "on_each_pair's_order": {"agree": 4, "disagree": 0, "too_close_to_tell": 2}, "mean_difference": -0.00125, "mean_absolute_difference_as_percent_of_the_mean_size": 0.9, "mean_absolute_difference_in_changes_between_members_as_percent_of_their_mean_size": 17.6}}}, {"quantity": "the ballistic conductance per area along [1-21], in 1/(fΩ m²)", "methods_and_checks": [{"for": ["0.71 nm, of Al9Sc3H"], "about": "Plane-wave DFT in VASP, for perfect, free-standing cuts through the crystal, relaxed in r²SCAN, and scaled to each other method's lattice. The cover has one atom in each repeat of the bare film, or 3.5 per nm². It's perfectly ordered, so it changes the bands but scatters nothing. Its atoms lie 5.8 Å apart, in rows that are 5.0 Å apart and run at 0° to [10-1] and 90° to [1-21]. Sizes are nominal. The ballistic conductance counts the open channels at 300 K, and isn't a resistivity. It hasn't been checked against measurements."}, {"for": ["1.18 nm, of Al15Sc5H", "1.89 nm, of Al24Sc8H", "3.07 nm, of Al39Sc13H"], "about": "Plane-wave DFT in VASP, for perfect, free-standing cuts through the crystal, relaxed in r²SCAN, and scaled to each other method's lattice. The cover has one atom in each repeat of the bare film, or 3.5 per nm². It's perfectly ordered, so it changes the bands but scatters nothing. Its atoms lie 5.8 Å apart, in rows that are 5.0 Å apart and run at 60° to [10-1] and 30° to [1-21]. Sizes are nominal. The ballistic conductance counts the open channels at 300 K, and isn't a resistivity. It hasn't been checked against measurements."}], "members": [{"member": "0.71 nm, of Al9Sc3H", "note": "Of the bare film. In r²SCAN, PBEsol and RPBE the conductance changes by over half within 0.1 eV of the chemical potential, so a small error in the levels would move it much.", "r²SCAN": 0.359, "PBEsol": 0.353, "RPBE": 0.36}, {"member": "1.18 nm, of Al15Sc5H", "r²SCAN": 0.313, "PBEsol": 0.319, "RPBE": 0.307}, {"member": "1.89 nm, of Al24Sc8H", "r²SCAN": 0.323, "PBEsol": 0.332, "RPBE": 0.324}, {"member": "3.07 nm, of Al39Sc13H", "r²SCAN": 0.357, "PBEsol": 0.362, "RPBE": 0.351}], "agreement": {"margin": 0.02, "all methods": {"on_each_member's_sign": {"agree": 4, "disagree": 0}, "on_each_pair's_order": {"agree": 4, "disagree": 0, "too_close_to_tell": 2}}, "PBEsol against r²SCAN": {"on_each_member's_sign": {"agree": 4, "disagree": 0}, "on_each_pair's_order": {"agree": 4, "disagree": 0, "too_close_to_tell": 2}, "mean_difference": 0.0035, "mean_absolute_difference_as_percent_of_the_mean_size": 1.9, "mean_absolute_difference_in_changes_between_members_as_percent_of_their_mean_size": 26.7}, "RPBE against r²SCAN": {"on_each_member's_sign": {"agree": 4, "disagree": 0}, "on_each_pair's_order": {"agree": 4, "disagree": 0, "too_close_to_tell": 2}, "mean_difference": -0.0025, "mean_absolute_difference_as_percent_of_the_mean_size": 1.0, "mean_absolute_difference_in_changes_between_members_as_percent_of_their_mean_size": 16.3}}}, {"quantity": "the adsorption energy over half a molecule, in eV", "methods_and_checks": [{"for": ["0.71 nm, of Al9Sc3H"], "about": "Plane-wave DFT in VASP, for perfect, free-standing cuts through the crystal, relaxed in r²SCAN, and scaled to each other method's lattice. The cover has one atom in each repeat of the bare film, or 3.5 per nm². It's perfectly ordered, so it changes the bands but scatters nothing. Its atoms lie 5.8 Å apart, in rows that are 5.0 Å apart and run at 0° to [10-1] and 90° to [1-21]. Sizes are nominal. The ballistic conductance counts the open channels at 300 K, and isn't a resistivity. It hasn't been checked against measurements."}, {"for": ["1.18 nm, of Al15Sc5H", "1.89 nm, of Al24Sc8H", "3.07 nm, of Al39Sc13H"], "about": "Plane-wave DFT in VASP, for perfect, free-standing cuts through the crystal, relaxed in r²SCAN, and scaled to each other method's lattice. The cover has one atom in each repeat of the bare film, or 3.5 per nm². It's perfectly ordered, so it changes the bands but scatters nothing. Its atoms lie 5.8 Å apart, in rows that are 5.0 Å apart and run at 60° to [10-1] and 30° to [1-21]. Sizes are nominal. The ballistic conductance counts the open channels at 300 K, and isn't a resistivity. It hasn't been checked against measurements."}], "members": [{"member": "0.71 nm, of Al9Sc3H", "note": "Of the bare film. In r²SCAN, PBEsol and RPBE the conductance changes by over half within 0.1 eV of the chemical potential, so a small error in the levels would move it much.", "r²SCAN": -0.44, "PBEsol": -0.5, "RPBE": -0.27}, {"member": "1.18 nm, of Al15Sc5H", "r²SCAN": -0.41, "PBEsol": -0.48, "RPBE": -0.23}, {"member": "1.89 nm, of Al24Sc8H", "r²SCAN": -0.46, "PBEsol": -0.51, "RPBE": -0.26}, {"member": "3.07 nm, of Al39Sc13H", "r²SCAN": -0.43, "PBEsol": -0.49, "RPBE": -0.23}], "agreement": {"margin": 0.03, "all methods": {"on_each_member's_sign": {"agree": 4, "disagree": 0}, "on_each_pair's_order": {"agree": 0, "disagree": 0, "too_close_to_tell": 6}}, "PBEsol against r²SCAN": {"on_each_member's_sign": {"agree": 4, "disagree": 0}, "on_each_pair's_order": {"agree": 0, "disagree": 0, "too_close_to_tell": 6}, "mean_difference": -0.06, "mean_absolute_difference_as_percent_of_the_mean_size": 13.8, "mean_absolute_difference_in_changes_between_members_as_percent_of_their_mean_size": null}, "RPBE against r²SCAN": {"on_each_member's_sign": {"agree": 4, "disagree": 0}, "on_each_pair's_order": {"agree": 0, "disagree": 0, "too_close_to_tell": 6}, "mean_difference": 0.188, "mean_absolute_difference_as_percent_of_the_mean_size": 43.1, "mean_absolute_difference_in_changes_between_members_as_percent_of_their_mean_size": null}}}]}